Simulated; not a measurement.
{"material": "I4/mcm TlInSe₂(211) on C2/m Ga₂O₃(100)", "family": "junctions of semiconductors and insulators", "design": {"substrate": "Ga2O3", "film": "TlInSe2", "fit": 1}, "method": "One abrupt interface between two stoichiometric slabs in vacuum, at 0 K, with the film strained to the substrate. Indices are on the axes of each space group's standard setting. Each crystal was relaxed beforehand in r²SCAN+rVV10 in VASP. The learned potential PET-MAD ranked its faces and endings, and with D3 chose the arrangement, and but for magnetic metals and some other magnets set the film's thinning and inner displacements and each slab's far face, which DFT holds as they are. r²SCAN+rVV10 in our DFT code (PAW, 480 eV, dipole correction) relaxed up to 6 Å on each side of the interface, and the same atoms of each slab alone, for up to three pairs of endings. The values are those of the pair with the highest work of separation less the cost of its two cuts, which is the potential's less what the bare slabs gain in DFT. Band edges are those of the unstrained bulk crystals in HSE06, plus any spin–orbit shift, lined up by the atoms' potentials in each slab's middle, and followed to the interface along any field there. The spin–orbit shifts of TlInSe₂ are HSE06's own, on that build. They're how far the whole zone's edges move, against the mean potential, when the coupling is turned on. The spin–orbit shifts of Ga₂O₃ are from r²SCAN in VASP.", "check_against_measurements": {"summary": "The valence offsets were compared with published measurements on 103 pairs, whatever face was measured, and the conduction offsets on 40, many of them derived from measured gaps. They were 0.91 and 0.93 eV off (root mean square). Half of the valence offsets were within 0.38 eV, but 19 missed by over 1 eV, and the worst by 3.9 eV. Sorted afterwards, those with a face that is said to be made neutral by a partly filled plane, or with a warning of a field, did no better than predicting no change, and those with a gap of over 6 eV were about 1.2 eV off. The work and the dipole are unchecked. About a fifth of the library was added after this comparison: most of its magnets, ordered alloys and semimetals, every crystal of over 24 atoms, and those with Pr, Nd or a noble gas.", "properties": {"valence offset": {"bar": "missed, with a mean error in a change of 0.92 eV, against a bar of 0.35 and 1.76 for predicting no change", "least_change_taken_as_resolved": "0.95 eV"}, "conduction offset": {"bar": "missed, with a mean error in a change of 0.70 eV, against a bar of 0.35 and 1.42 for predicting no change", "least_change_taken_as_resolved": "0.95 eV"}}}, "known_limit": "Our DFT code often warns that a k-mesh, which is shifted off Γ, lacks the crystal's symmetry. For 107 bulk crystals with that warning, the HSE06 gaps were within 0.1 eV of VASP's. Its effect on the slabs is untested.", "warnings": ["Nothing tests how far the two crystals would react in time, or whether this interface could be grown. Other faces, endings or oxygen contents can give very different values."], "caution": "Some of these results are doubtful; see the notes after them.", "substrate": {"formula": "Ga2O3", "space_group": "C2/m", "lattice_lengths_A": [12.235, 3.04, 5.807], "face": "(100)", "cells_in_the_ending": 1, "outer_planes_before_relaxing": "GaO₂, Ga at 1.0 Å, O₂ at 2.1 Å", "on_the_relaxed_bare_face": "each element's outermost atom lies at a depth of 0.0 Å for O and 0.3 Å for Ga", "hse06_gap_eV": 4.17, "r2scan_rvv10_gap_without_spin_orbit_coupling_eV": 2.97, "spin_orbit_coupling_included": true, "bare_ionisation_energy_eV": 8.14, "bare_electron_affinity_eV": 3.97}, "film": {"formula": "TlInSe2", "space_group": "I4/mcm", "lattice_lengths_A": [8.07, 8.07, 6.866], "face": "(211)", "cells_in_the_ending": 1, "outer_planes_before_relaxing": "TlInSe, Se₂ at 0.8 Å, TlInSe at 1.5 Å", "on_the_relaxed_bare_face": "each element's outermost atom lies at a depth of 0.0 Å for Tl, 0.2 Å for Se and 0.7 Å for In", "note": "The lattice lengths are the unstrained crystal's, and the bare levels the strained film's.", "hse06_gap_eV": 0.9, "r2scan_rvv10_gap_without_spin_orbit_coupling_eV": 0.93, "spin_orbit_coupling_included": true, "bare_ionisation_energy_eV": 5.14, "bare_electron_affinity_eV": 4.24}, "fit": "1 cell of TlInSe₂(211) on 4 of Ga₂O₃(100), with [1-1-1] along [011], in 70.6 Å² and 216 atoms; the film is strained by +3.3% and −2.4% in the plane and −0.3% along its normal", "values": {"valence_offset_eV": 3.26, "conduction_offset_eV": -0.01, "work_of_separation_J_per_m2": 0.47, "shortest_distance_across_A": 2.28, "interface_dipole_eV": 0.26, "alignment": "between types I and II, as the two conduction edges are nearly level"}, "standard_errors": {}, "definitions": {"valence_offset_eV": "The film's valence edge less the substrate's.", "conduction_offset_eV": "The film's conduction edge less the substrate's.", "work_of_separation_J_per_m2": "The energy to part the interface into two relaxed slabs, with the film still strained.", "shortest_distance_across_A": "The shortest distance between an atom of the substrate and one of the film.", "interface_dipole_eV": "How far joining raises the film's levels against the substrate's, from where a common vacuum level puts them."}, "search": ["the learned potential PET-MAD, with D3's dispersion, relaxed 32 placings, and has a work of separation of 0.47 J/m² for this one", "Ga₂O₃ ends, before relaxing and in one cell of its face, in GaO₂, Ga at 1.0 Å, O₂ at 2.1 Å", "TlInSe₂ ends, before relaxing and in one cell of its face, in TlInSe, Se₂ at 0.8 Å, TlInSe at 1.5 Å"], "other_endings": [], "bonding": "shortest distance across 2.28 Å (In–O, the film's atom first); contacts within 1.17 times their covalent radii and 0.7 Å of both atoms' shortest: In–O 1.4 per nm² at 2.28 Å, Se–Ga 1.4 per nm² at 2.61 Å", "structure": {"cell_A": [[3.04, 5.807, 0.0], [-9.119, 5.807, 0.0], [0.0, 0.0, 60.48]], "symbols": "O O Ga Ga O O Ga Ga O O O O Ga Ga O O Ga Ga O O O O Ga Ga O O Ga Ga O O O O Ga Ga O O Ga Ga O O O O Ga Ga O O Ga Ga O O O O Ga Ga O O Ga Ga O O O O Ga Ga O O Ga Ga O O O O Ga Ga O O Ga Ga O O O O Ga Ga O O Ga Ga O O O O Ga Ga O O Ga Ga O O O O Ga Ga O O Ga Ga O O O O Ga Ga O O Ga Ga O O O O Ga Ga O O Ga Ga O O O O Ga Ga O O Ga Ga O O O O Ga Ga O O Ga Ga O O O O Ga Ga O O Ga Ga O O Tl In Se Se Se Se Tl In Tl In Se Se Se Se Tl In Tl In Se Se Se Se Tl In Tl In Se Se Se Se Tl In Tl In Se Se Se Se Tl In Tl In Se Se Se Se Tl In Tl In Se Se Se Se Tl In", "substrate_atoms": 160, "positions_from_the_learned_potential_A": [[-4.56, 7.03, 7.87], [-4.56, 10.33, 7.89], [-6.08, 11.58, 8.15], [-4.56, 8.67, 8.75], [-6.08, 8.66, 9.81], [-6.08, 5.8, 10.04], [-7.6, 5.77, 11.05], [-3.04, 8.76, 11.76], [-4.56, 9.96, 11.89], [-4.56, 7.38, 11.96], [-6.08, 8.56, 13.78], [-3.04, 5.95, 13.87], [-4.56, 7.16, 13.95], [-6.08, 10.15, 14.76], [-4.56, 10.11, 15.8], [-4.56, 7.29, 15.88], [-6.08, 7.25, 16.92], [-4.56, 10.24, 17.73], [-6.08, 11.45, 17.81], [-6.08, 8.84, 17.9], [-4.56, 10.01, 19.72], [-4.56, 7.41, 19.81], [-6.08, 8.62, 19.89], [-7.6, 5.8, 20.7], [-6.08, 11.56, 21.74], [-6.08, 8.75, 21.82], [-4.56, 8.71, 22.86], [-3.04, 5.89, 23.67], [-4.56, 7.1, 23.75], [-4.56, 10.3, 23.84], [-6.09, 11.48, 25.68], [-3.03, 8.89, 25.73], [-4.56, 10.09, 25.83], [-6.09, 7.28, 26.54], [-4.56, 7.22, 27.54], [-4.55, 10.21, 27.78], [-6.06, 10.19, 28.83], [-4.56, 7.28, 29.4], [-6.06, 8.51, 29.64], [-6.05, 5.99, 29.76], [-1.52, 7.03, 7.87], [-4.56, 4.52, 7.89], [-6.08, 5.78, 8.15], [-1.52, 8.67, 8.75], [-3.04, 8.66, 9.81], [-3.04, 5.8, 10.04], [-4.56, 5.77, 11.05], [-3.04, 2.96, 11.76], [-4.56, 4.15, 11.89], [-1.52, 7.38, 11.96], [-3.04, 8.56, 13.78], [-0.0, 5.95, 13.87], [-1.52, 7.16, 13.95], [-6.08, 4.34, 14.76], [-4.56, 4.3, 15.8], [-1.52, 7.29, 15.88], [-3.04, 7.25, 16.92], [-4.56, 4.43, 17.73], [-6.08, 5.64, 17.81], [-3.04, 8.84, 17.9], [-4.56, 4.21, 19.72], [-1.52, 7.41, 19.81], [-3.04, 8.62, 19.89], [-4.56, 5.8, 20.7], [-6.08, 5.76, 21.74], [-3.04, 8.75, 21.82], [-1.52, 8.71, 22.86], [-0.0, 5.89, 23.67], [-1.52, 7.1, 23.75], [-4.56, 4.49, 23.84], [-6.08, 5.66, 25.66], [-3.03, 3.06, 25.75], [-4.55, 4.27, 25.83], [-3.02, 7.27, 26.54], [-1.52, 7.22, 27.59], [-4.55, 4.38, 27.79], [-6.07, 4.36, 28.82], [-1.54, 7.27, 29.48], [-3.06, 8.52, 29.68], [-3.06, 6.0, 29.75], [-7.6, 7.03, 7.87], [1.52, 4.52, 7.89], [-0.0, 5.78, 8.15], [-7.6, 8.67, 8.75], [-0.0, 2.85, 9.81], [-6.08, 11.61, 10.04], [1.52, 5.77, 11.05], [-6.08, 8.76, 11.76], [1.52, 4.15, 11.89], [-7.6, 7.38, 11.96], [0.0, 2.75, 13.78], [-6.08, 5.95, 13.87], [-7.6, 7.16, 13.95], [0.0, 4.34, 14.76], [1.52, 4.3, 15.8], [-7.6, 7.29, 15.88], [0.0, 1.44, 16.92], [1.52, 4.43, 17.73], [0.0, 5.64, 17.81], [-0.0, 3.03, 17.9], [1.52, 4.21, 19.72], [-7.6, 7.41, 19.81], [0.0, 2.81, 19.89], [1.52, 5.8, 20.7], [-0.0, 5.76, 21.74], [-0.0, 2.94, 21.82], [-7.6, 8.71, 22.86], [-6.08, 5.89, 23.67], [-7.6, 7.1, 23.75], [1.52, 4.49, 23.84], [0.01, 5.67, 25.69], [-6.08, 8.91, 25.73], [1.51, 4.28, 25.83], [-0.04, 1.46, 26.62], [-7.6, 7.27, 27.59], [1.52, 4.39, 27.81], [-0.01, 4.39, 28.81], [-7.54, 7.24, 29.46], [0.07, 2.83, 29.91], [0.06, 0.23, 29.73], [-1.52, 1.22, 7.87], [-1.52, 4.52, 7.89], [-3.04, 5.78, 8.15], [-1.52, 2.87, 8.75], [-3.04, 2.85, 9.81], [-0.0, 5.8, 10.04], [-1.52, 5.77, 11.05], [-0.0, 2.96, 11.76], [-1.52, 4.15, 11.89], [-1.52, 1.57, 11.96], [-3.04, 2.75, 13.78], [-0.0, 0.14, 13.87], [-1.52, 1.35, 13.95], [-3.04, 4.34, 14.76], [-1.52, 4.3, 15.8], [-1.52, 1.48, 15.88], [-0.0, 7.25, 16.92], [-1.52, 4.43, 17.73], [-3.04, 5.64, 17.81], [-3.04, 3.03, 17.9], [-1.52, 4.21, 19.72], [-1.52, 1.6, 19.81], [-3.04, 2.81, 19.89], [-1.52, 5.8, 20.7], [-3.04, 5.76, 21.74], [-3.04, 2.94, 21.82], [-1.52, 2.9, 22.86], [-0.0, 0.08, 23.67], [-1.52, 1.29, 23.75], [-1.52, 4.49, 23.84], [-3.03, 5.65, 25.66], [-0.01, 3.08, 25.76], [-1.52, 4.27, 25.83], [0.03, 7.27, 26.63], [-1.51, 1.46, 27.72], [-1.53, 4.34, 27.81], [-3.04, 4.34, 28.86], [-1.58, 1.39, 29.68], [-3.08, 2.72, 29.78], [-0.08, 5.97, 29.76], [-5.0, 5.71, 52.61], [-0.56, 3.32, 51.84], [1.13, 5.17, 52.42], [-3.92, 9.07, 51.98], [-3.03, 3.31, 52.08], [-7.99, 7.23, 51.33], [-1.8, 6.75, 51.25], [-6.4, 9.31, 51.21], [1.16, 6.67, 49.53], [-3.43, 9.75, 49.49], [-4.9, 6.04, 49.31], [-0.88, 4.15, 48.86], [-5.9, 9.98, 48.69], [-1.86, 8.08, 48.23], [-7.94, 7.31, 48.0], [-3.35, 4.37, 48.02], [-4.83, 7.72, 46.41], [-0.29, 4.84, 46.39], [-1.75, 1.12, 46.17], [-6.84, 5.07, 45.68], [-2.77, 5.06, 45.54], [1.26, 3.2, 45.05], [-1.74, 8.22, 44.82], [-6.28, 11.09, 44.83], [-1.68, 2.82, 43.22], [-6.25, 5.75, 43.21], [-4.67, 7.83, 42.99], [-0.65, 5.98, 42.49], [-8.74, 5.97, 42.36], [-4.71, 4.11, 41.86], [1.41, 3.32, 41.63], [-3.13, 6.19, 41.65], [-4.61, 9.54, 40.04], [-0.06, 6.66, 40.02], [-1.52, 2.94, 39.81], [-6.61, 6.89, 39.31], [-2.54, 6.88, 39.18], [1.48, 5.02, 38.68], [-4.56, 4.23, 38.45], [0.02, 1.3, 38.46], [-1.42, 4.67, 36.74], [-6.08, 7.6, 36.82], [-4.56, 9.73, 36.64], [-0.45, 7.81, 36.11], [0.57, 1.95, 36.0], [-4.44, 5.97, 35.59], [1.63, 4.93, 35.12], [-2.93, 8.13, 35.36], [-7.54, 5.65, 33.49], [-3.01, 2.68, 33.6], [-1.48, 4.8, 33.3], [-6.61, 8.66, 32.9], [-2.44, 8.81, 32.89], [-1.44, 1.04, 32.34], [-4.21, 6.15, 32.39], [0.14, 3.13, 32.13]], "relaxed_positions_A": [[-4.56, 7.03, 7.87], [-4.56, 10.33, 7.89], [-6.08, 11.58, 8.15], [-4.56, 8.67, 8.75], [-6.08, 8.66, 9.81], [-6.08, 5.8, 10.04], [-7.6, 5.77, 11.05], [-3.04, 8.76, 11.76], [-4.56, 9.96, 11.89], [-4.56, 7.38, 11.96], [-6.08, 8.56, 13.78], [-3.04, 5.95, 13.87], [-4.56, 7.16, 13.95], [-6.08, 10.15, 14.76], [-4.56, 10.11, 15.8], [-4.56, 7.29, 15.88], [-6.08, 7.25, 16.92], [-4.56, 10.24, 17.73], [-6.08, 11.45, 17.81], [-6.08, 8.84, 17.9], [-4.56, 10.01, 19.72], [-4.56, 7.41, 19.81], [-6.08, 8.62, 19.89], [-7.6, 5.8, 20.7], [-6.08, 11.56, 21.74], [-6.08, 8.75, 21.82], [-4.56, 8.71, 22.86], [-3.04, 5.89, 23.67], [-4.56, 7.1, 23.75], [-4.56, 10.3, 23.84], [-6.1, 11.49, 25.67], [-3.03, 8.89, 25.71], [-4.56, 10.09, 25.83], [-6.1, 7.28, 26.54], [-4.56, 7.23, 27.53], [-4.55, 10.21, 27.76], [-6.06, 10.2, 28.82], [-4.56, 7.29, 29.4], [-6.05, 8.52, 29.6], [-6.05, 6.0, 29.73], [-1.52, 7.03, 7.87], [-4.56, 4.52, 7.89], [-6.08, 5.78, 8.15], [-1.52, 8.67, 8.75], [-3.04, 8.66, 9.81], [-3.04, 5.8, 10.04], [-4.56, 5.77, 11.05], [-3.04, 2.96, 11.76], [-4.56, 4.15, 11.89], [-1.52, 7.38, 11.96], [-3.04, 8.56, 13.78], [0.0, 5.95, 13.87], [-1.52, 7.16, 13.95], [-6.08, 4.34, 14.76], [-4.56, 4.3, 15.8], [-1.52, 7.29, 15.88], [-3.04, 7.25, 16.92], [-4.56, 4.43, 17.73], [-6.08, 5.64, 17.81], [-3.04, 8.84, 17.9], [-4.56, 4.21, 19.72], [-1.52, 7.41, 19.81], [-3.04, 8.62, 19.89], [-4.56, 5.8, 20.7], [-6.08, 5.76, 21.74], [-3.04, 8.75, 21.82], [-1.52, 8.71, 22.86], [0.0, 5.89, 23.67], [-1.52, 7.1, 23.75], [-4.56, 4.49, 23.84], [-6.08, 5.66, 25.65], [-3.03, 3.06, 25.75], [-4.55, 4.27, 25.84], [-3.02, 7.27, 26.54], [-1.53, 7.23, 27.59], [-4.55, 4.38, 27.78], [-6.07, 4.37, 28.82], [-1.55, 7.27, 29.48], [-3.06, 8.52, 29.64], [-3.06, 6.01, 29.72], [-7.6, 7.03, 7.87], [1.52, 4.52, 7.89], [-0.0, 5.78, 8.15], [-7.6, 8.67, 8.75], [-0.0, 2.85, 9.81], [-6.08, 11.61, 10.04], [1.52, 5.77, 11.05], [-6.08, 8.76, 11.76], [1.52, 4.15, 11.89], [-7.6, 7.38, 11.96], [0.0, 2.75, 13.78], [-6.08, 5.95, 13.87], [-7.6, 7.16, 13.95], [0.0, 4.34, 14.76], [1.52, 4.3, 15.8], [-7.6, 7.29, 15.88], [0.0, 1.44, 16.92], [1.52, 4.43, 17.73], [0.0, 5.64, 17.81], [0.0, 3.03, 17.9], [1.52, 4.21, 19.72], [-7.6, 7.41, 19.81], [0.0, 2.81, 19.89], [1.52, 5.8, 20.7], [0.0, 5.76, 21.74], [0.0, 2.94, 21.82], [-7.6, 8.71, 22.86], [-6.08, 5.89, 23.67], [-7.6, 7.1, 23.75], [1.52, 4.49, 23.84], [0.01, 5.67, 25.68], [-6.08, 8.9, 25.72], [1.51, 4.28, 25.84], [-0.04, 1.46, 26.63], [-7.6, 7.27, 27.59], [1.52, 4.4, 27.79], [-0.01, 4.38, 28.82], [-7.54, 7.26, 29.47], [0.09, 2.82, 29.9], [0.07, 0.23, 29.7], [-1.52, 1.22, 7.87], [-1.52, 4.52, 7.89], [-3.04, 5.78, 8.15], [-1.52, 2.87, 8.75], [-3.04, 2.85, 9.81], [-0.0, 5.8, 10.04], [-1.52, 5.77, 11.05], [-0.0, 2.96, 11.76], [-1.52, 4.15, 11.89], [-1.52, 1.57, 11.96], [-3.04, 2.75, 13.78], [0.0, 0.14, 13.87], [-1.52, 1.35, 13.95], [-3.04, 4.34, 14.76], [-1.52, 4.3, 15.8], [-1.52, 1.48, 15.88], [0.0, 7.25, 16.92], [-1.52, 4.43, 17.73], [-3.04, 5.64, 17.81], [-3.04, 3.03, 17.9], [-1.52, 4.21, 19.72], [-1.52, 1.6, 19.81], [-3.04, 2.81, 19.89], [-1.52, 5.8, 20.7], [-3.04, 5.76, 21.74], [-3.04, 2.94, 21.82], [-1.52, 2.9, 22.86], [0.0, 0.08, 23.67], [-1.52, 1.29, 23.75], [-1.52, 4.49, 23.84], [-3.03, 5.65, 25.65], [-0.01, 3.07, 25.75], [-1.52, 4.27, 25.84], [0.04, 7.27, 26.65], [-1.51, 1.46, 27.73], [-1.53, 4.34, 27.8], [-3.04, 4.35, 28.86], [-1.58, 1.39, 29.71], [-3.09, 2.72, 29.76], [-0.09, 5.98, 29.72], [-5.0, 5.67, 52.53], [-0.56, 3.29, 51.76], [1.14, 5.13, 52.34], [-3.91, 9.03, 51.91], [-3.02, 3.27, 52.01], [-7.98, 7.19, 51.26], [-1.79, 6.71, 51.18], [-6.39, 9.27, 51.14], [1.16, 6.63, 49.46], [-3.42, 9.72, 49.42], [-4.9, 6.0, 49.24], [-0.87, 4.11, 48.78], [-5.89, 9.94, 48.61], [-1.85, 8.04, 48.15], [-7.93, 7.27, 47.93], [-3.35, 4.34, 47.94], [-4.83, 7.68, 46.33], [-0.28, 4.8, 46.32], [-1.74, 1.08, 46.1], [-6.83, 5.03, 45.6], [-2.76, 5.02, 45.47], [1.26, 3.17, 44.97], [-1.74, 8.18, 44.74], [-6.27, 11.05, 44.76], [-1.67, 2.79, 43.15], [-6.25, 5.71, 43.13], [-4.67, 7.8, 42.92], [-0.64, 5.94, 42.42], [-8.73, 5.93, 42.29], [-4.7, 4.08, 41.79], [1.42, 3.28, 41.56], [-3.12, 6.16, 41.57], [-4.6, 9.5, 39.96], [-0.05, 6.62, 39.95], [-1.51, 2.9, 39.73], [-6.61, 6.85, 39.23], [-2.54, 6.84, 39.1], [1.49, 4.99, 38.61], [-4.55, 4.19, 38.37], [0.03, 1.26, 38.39], [-1.44, 4.61, 36.76], [-6.07, 7.56, 36.75], [-4.55, 9.69, 36.53], [-0.44, 7.77, 36.05], [0.57, 1.91, 35.92], [-4.45, 5.92, 35.51], [1.6, 4.93, 35.16], [-2.93, 8.07, 35.29], [-7.59, 5.51, 33.46], [-3.01, 2.67, 33.56], [-1.49, 4.78, 33.23], [-6.58, 8.62, 32.84], [-2.44, 8.72, 32.79], [-1.43, 1.01, 32.29], [-4.32, 6.08, 32.38], [0.16, 3.11, 32.16]], "largest_force_eV_per_A": 0.045}, "notes_on_the_results": {"warnings": ["The comparison with measurements had no search of the whole zone, and took every spin–orbit shift from r²SCAN, so it doesn't test how the edges of TlInSe₂ are found here."]}, "run_times": ["structure search with the learned potential PET-MAD and D3 (216 atoms): 804 s on 16 vCPUs (AMD EPYC).", "r²SCAN+rVV10 potentials and edges of a bulk crystal in our DFT code, 2 runs (8 to 10 atoms): 6 s each on 16 vCPUs (AMD EPYC).", "HSE06 band edges of a bulk crystal in our DFT code, 2 runs (8 to 10 atoms): 10 to 34 s each on 16 vCPUs (AMD EPYC, Intel Xeon).", "r²SCAN+rVV10 relaxation of a slab in our DFT code, 3 runs (56 to 216 atoms): 94 to 3,224 s each on 16 vCPUs (AMD EPYC, Intel Xeon).", "r²SCAN+rVV10 single point of a slab in our DFT code, 3 runs (56 to 216 atoms): 56 to 319 s each on 16 vCPUs (AMD EPYC, Intel Xeon).", "HSE06 band edges of Ga₂O₃, at listed points and over the zone, in our DFT code (10 atoms): 12 s on 16 vCPUs (Intel Xeon).", "HSE06 band edges of TlInSe₂, at listed points and over the zone, in our DFT code (8 atoms): 14 s on 16 vCPUs (AMD EPYC).", "HSE06 band edges of TlInSe₂ over the zone, without and with spin–orbit coupling, each started from r²SCAN, in our DFT code (8 atoms): 82 s on 16 vCPUs (Intel Xeon)."]}